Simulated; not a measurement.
{"formula": "Ba4Sb2SiS11", "space_group": "Cmc2_1", "property": "Bader charges", "method": {"name": "r²SCAN+rVV10, with Bader's analysis of the density", "program": "our DFT code", "known_error": "In our tests on over 100 crystals, our DFT code's and VASP's mean charges of an element differed by 0.01 e in the median, and by about 0.3 e at most, in perchlorates, where our DFT code's match a calculation with all the electrons."}, "notes": ["Sites are numbered by element in the order of the structure's list, and are given only where an element's atoms differ by 0.05 e or more.", "A Bader charge is not an oxidation state: in a salt it's usually smaller, and in an alloy it also counts how the atoms share the space.", "Our own script averages the atoms' charges, and gives any maximum of the density on a bond between two like atoms of a non-metal or metalloid to those atoms.", "The values leave out spin–orbit coupling.", "The remaining notes are on the crystal's structure and ground state.", "The gap in r²SCAN+rVV10 is typically 20 to 30% too narrow, by our tests."], "values": {"mean_charges_e": {"Ba": 1.52, "Sb": 1.23, "Si": 2.69, "S": -1.02}, "charges_of_unlike_sites_e": {"Sb1": 1.2, "Sb2": 1.25, "S1": -0.7, "S2": -0.21, "S3": -0.67, "S4": -1.13, "S5": -1.09, "S6": -1.42, "S7": -1.43, "S8": -1.25, "S9": -1.03}, "mean_basin_volumes_Å3": {"Ba": 26.3, "Sb": 22.7, "Si": 5.4, "S": 28.5}}, "structure": {"cell": {"a": 9.096, "b": 24.619, "c": 8.381}, "sites": [["Ba", "8b", 0.2462, 0.0391, 0], ["Ba", "8b", 0.2479, 0.2906, 0.2609], ["Sb", "4a", 0, 0.1481, 0.3294], ["Sb", "4a", 0, 0.3565, 0.8244], ["Si", "4a", 0, 0.4207, 0.1677], ["S", "4a", 0, 0.024, 0.2773], ["S", "4a", 0, 0.0522, 0.6583], ["S", "4a", 0, 0.112, 0.8347], ["S", "4a", 0, 0.2325, 0.4834], ["S", "4a", 0, 0.271, 0.9639], ["S", "4a", 0, 0.3761, 0.3814], ["S", "4a", 0, 0.4966, 0.7394], ["S", "8b", 0.1853, 0.4014, 0.0228], ["S", "8b", 0.213, 0.1641, 0.155]], "relaxed_in": "r²SCAN+rVV10", "starting_structure": "a guess, made by putting other elements into another crystal's structure, and relaxing or resizing it with learned potentials"}, "ground_state": {"method": "r²SCAN+rVV10", "program": "our DFT code", "energy_above_hull_meV_per_atom": 0, "magnetic_order": "none"}, "run_times": {"this_property": ["Our DFT code, r²SCAN+rVV10 single point with Bader charges (36 atoms, 48 k-points): 58 s on 16 vCPUs (AMD EPYC)."]}}